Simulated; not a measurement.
{"material": "Pm-3m HoRh(110) on Cmcm InVO₄(001)", "family": "metals on semiconductors and insulators", "design": {"substrate": "InVO4", "film": "HoRh", "fit": 1}, "method": "One abrupt interface between two stoichiometric slabs in vacuum, at 0 K, with the film strained to the substrate. Indices are on the axes of each space group's standard setting. Each crystal was relaxed beforehand in r²SCAN+rVV10 in VASP. The learned potential PET-MAD ranked its faces and endings, and with D3 chose the arrangement, and but for magnetic metals and some other magnets set the film's thinning and inner displacements and each slab's far face, which DFT holds as they are. r²SCAN+rVV10 in our DFT code (PAW, 480 eV, dipole correction) relaxed up to 6 Å on each side of the interface, and the same atoms of each slab alone, for up to three pairs of endings. The values are those of the pair with the highest work of separation less the cost of its two cuts, which is the potential's less what the bare slabs gain in DFT. Band edges are those of the unstrained bulk crystals in HSE06, plus any spin–orbit shift from r²SCAN in VASP, lined up by the atoms' potentials in each slab's middle, and followed to the interface along any field there.", "check_against_measurements": {"summary": "The barriers were compared with published measurements on 249 pairs, whatever face was measured and with a pair's two barriers related by its measured gap, and were 0.45 eV off for electrons and 0.53 for holes (root mean square), with the largest misses on wide gaps. Their differences between two substrates under one metal beat predicting none, though for electrons only narrowly without the gaps of over 5 eV, but those between two metals on one substrate didn't: they were 0.44 eV off against 0.38, though 70% of those measured at 0.2 eV or more had the right sign. The works were compared with those of 62 pairs, mostly from liquid drops on ceramics or glass and then raised by 28% (the median by which the solid metals' calculated surface energies exceed their liquids' measured surface tensions), and were 0.76 J/m² too high on average, most of all on nitrides, SiC and diamond, and their differences were worse than predicting none (1.04 against 0.54 J/m²). The dipole is unchecked. Where two metals' barriers were calculated to differ by 0.65 eV or more, the measured difference was typically a third of that, so a ranking of metals is the calculation's, and may not hold in real contacts. The 25 electron barriers that were calculated at 0.6 eV or less, with 1.5 eV or more for holes, were 0.5 eV too low on average. About a fifth of the library was added after this comparison: most of its magnets, ordered alloys and semimetals, every crystal of over 24 atoms, and those with Pr, Nd or a noble gas. Eleven electron barriers with those metals, seven of them Cr's, were then 0.77 eV off, or 0.43 without Cr on BN, which was 2.2 eV too low. Three more were stopped unfinished.", "properties": {"electron barrier": {"bar": "missed, with an error in a change of substrate of 0.63 eV, against a bar of 0.40 and 1.31 for predicting no change", "least_change_taken_as_resolved": "0.65 eV"}, "hole barrier": {"bar": "missed, with an error in a change of substrate of 0.80 eV, against a bar of 0.40 and 1.71 for predicting no change", "least_change_taken_as_resolved": "0.8 eV"}}, "failed": {"a barrier's change between two metals on one substrate": "an error of 0.44 eV, against a bar of 0.40 and 0.38 for predicting no change", "work of separation": "an error in a change of 1.04 J/m², against a bar of 0.45 and 0.54 for predicting no change"}}, "known_limit": "Against measurements of liquid metals on crystals with a gap, this method's works of separation did worse than predicting no change. They are those of ideal, clean faces, and can be many times the measured ones, above all on diamond, SiC and nitrides. Where our DFT code holds a lanthanide's 4f shell in the core, it uses pslibrary's PAW files with an added f projector. That projector was set by agreement with VASP, so a repeat in VASP isn't wholly independent.", "warnings": ["The 4f electrons of Ho are held in the core, as for a trivalent atom, by pslibrary's PAW files with an added f projector that was set by agreement with VASP.", "Nothing tests how far the two crystals would react in time, or whether this interface could be grown. Other faces, endings or oxygen contents can give very different values."], "caution": "Some of these results are doubtful; see the notes after them.", "substrate": {"formula": "InVO4", "space_group": "Cmcm", "lattice_lengths_A": [5.751, 8.446, 6.621], "face": "(001)", "cells_in_the_ending": 2, "outer_planes_before_relaxing": "InO₂, V₂O₄ at 1.7 Å", "on_the_relaxed_bare_face": "each element's outermost atom lies at a depth of 0.0 Å for O, 1.0 Å for In and 1.4 Å for V", "hse06_gap_eV": 4.65, "r2scan_rvv10_gap_without_spin_orbit_coupling_eV": 3.53, "spin_orbit_coupling_included": true, "bare_ionisation_energy_eV": 9.09, "bare_electron_affinity_eV": 4.44}, "film": {"formula": "HoRh", "space_group": "Pm-3m", "lattice_lengths_A": [3.374, 3.374, 3.374], "face": "(110)", "cells_in_the_ending": 1, "outer_planes_before_relaxing": "HoRh, HoRh at 2.4 Å", "on_the_relaxed_bare_face": "each element's outermost atom lies at a depth of 0.0 Å for Ho and 0.3 Å for Rh", "note": "The lattice lengths are the unstrained crystal's, and the bare levels the strained film's.", "bare_work_function_eV": 3.75}, "fit": "6 cells of HoRh(110) on 4 of InVO₄(001), with [2-2-1] along [1-10], in 97.2 Å² and 204 atoms; the film is strained by +2.2% and −1.6% in the plane and −0.2% along its normal", "values": {"electron_barrier_eV": 0.47, "hole_barrier_eV": 4.18, "work_of_separation_J_per_m2": 2.67, "shortest_distance_across_A": 2.14, "interface_dipole_eV": -1.16}, "standard_errors": {"electron_barrier_eV": 0.06, "hole_barrier_eV": 0.06, "interface_dipole_eV": 0.06}, "definitions": {"electron_barrier_eV": "The substrate's conduction edge less the Fermi level.", "hole_barrier_eV": "The Fermi level less the substrate's valence edge.", "work_of_separation_J_per_m2": "The energy to part the interface into two relaxed slabs, with the film still strained.", "shortest_distance_across_A": "The shortest distance between an atom of the substrate and one of the film.", "interface_dipole_eV": "How far joining raises the film's levels against the substrate's, from where a common vacuum level puts them.", "standard_errors": "Rough allowances for tied endings, a field in a slab, charge in r²SCAN's bands or a semimetal's gap on the k-mesh. They aren't statistical, and leave out the method's own error."}, "search": ["the learned potential PET-MAD, with D3's dispersion, relaxed 32 placings, and has a work of separation of 2.65 J/m² for this one", "InVO₄(001) is made neutral by a partly filled outer plane, and ends, before relaxing and in 2 cells of its face, in InO₂, V₂O₄ at 1.7 Å", "HoRh ends, before relaxing and in one cell of its face, in HoRh, HoRh at 2.4 Å", "the potential has no spin, and was given Y in place of Ho"], "other_endings": [], "bonding": "shortest distance across 2.14 Å (Ho–O, the film's atom first); contacts within 1.17 times their covalent radii and 0.7 Å of both atoms' shortest: Ho–O 10.3 per nm² at 2.14–2.41 Å, Rh–O 1.0 per nm² at 2.40 Å, Rh–In 3.1 per nm² at 2.58–2.81 Å", "structure": {"cell_A": [[-10.218, 0.0, 0.0], [3.745, -9.507, 0.0], [0.0, 0.0, 44.8]], "symbols": "In O O V O O V O O O O In In O O V O O V O O O O In In O O V O O V O O O O In In O O V O O V O O O O In In O O V O O V O O O O In In O O V O O V O O O O In In O O V O O V O O O O In In O O V O O V O O O O In In O O V O O V O O O O In In O O V O O V O O O O In In O O V O O V O O O O In In O O V O O V O O O O In Ho Rh Ho Rh Ho Rh Ho Rh Ho Rh Ho Rh Ho Rh Ho Rh Ho Rh Ho Rh Ho Rh Ho Rh Ho Rh Ho Rh Ho Rh Ho Rh Ho Rh Ho Rh Ho Rh Ho Rh Ho Rh Ho Rh Ho Rh Ho Rh Ho Rh Ho Rh Ho Rh Ho Rh Ho Rh Ho Rh", "substrate_atoms": 144, "positions_from_the_learned_potential_A": [[-8.17, -4.29, 7.22], [0.22, -3.48, 6.96], [-6.26, -3.8, 6.78], [-0.58, -2.94, 8.43], [-2.16, -3.46, 8.53], [-0.39, -1.13, 8.45], [-4.04, -7.77, 8.38], [-5.65, -8.04, 9.03], [-3.71, -6.13, 8.42], [0.13, -3.56, 9.79], [-4.89, -3.78, 9.42], [1.83, -4.74, 10.32], [-3.16, -4.76, 9.98], [-1.47, -5.92, 10.46], [-6.63, -5.89, 10.53], [-2.61, -1.74, 11.84], [-0.96, -1.08, 11.87], [-2.66, -3.5, 11.78], [-5.8, -6.44, 11.85], [-4.17, -5.76, 11.78], [-5.85, -8.22, 11.91], [-1.49, -5.94, 13.21], [-6.6, -5.94, 13.21], [1.87, -4.75, 13.5], [-3.24, -4.75, 13.5], [0.13, -3.56, 13.78], [-4.98, -3.56, 13.78], [-0.66, -3.03, 15.15], [-2.3, -3.7, 15.15], [-0.64, -1.26, 15.15], [-3.89, -7.78, 15.15], [-5.53, -8.45, 15.15], [-3.87, -6.01, 15.15], [0.13, -3.56, 16.52], [-4.98, -3.56, 16.52], [1.87, -4.75, 16.81], [-3.24, -4.75, 16.81], [-1.49, -5.94, 17.09], [-6.6, -5.94, 17.09], [-2.58, -1.72, 18.46], [-0.94, -1.05, 18.46], [-2.6, -3.49, 18.46], [-5.82, -6.48, 18.46], [-4.18, -5.81, 18.46], [-5.84, -8.25, 18.46], [-1.49, -5.94, 19.83], [-6.6, -5.94, 19.83], [1.87, -4.75, 20.12], [-3.24, -4.75, 20.12], [0.13, -3.56, 20.4], [-4.98, -3.56, 20.4], [-0.65, -3.06, 21.77], [-2.29, -3.73, 21.81], [-0.69, -1.29, 21.74], [-3.87, -7.78, 21.77], [-5.51, -8.44, 21.76], [-3.84, -6.01, 21.83], [0.15, -3.6, 23.14], [-4.99, -3.54, 23.3], [1.88, -4.84, 23.42], [-3.22, -4.72, 23.47], [-1.49, -5.75, 23.95], [-6.55, -6.0, 23.75], [-2.58, -1.61, 25.02], [-1.02, -0.79, 25.11], [-2.64, -3.37, 25.24], [-5.67, -6.68, 24.97], [-4.21, -5.77, 25.13], [-5.44, -8.42, 24.81], [-0.98, -5.69, 26.77], [-6.61, -6.85, 26.42], [-5.45, -3.31, 25.79], [-6.3, -9.05, 7.22], [2.09, -8.24, 6.96], [-4.39, -8.55, 6.78], [1.29, -7.69, 8.43], [-0.28, -8.21, 8.53], [1.48, -5.88, 8.45], [-5.92, -3.01, 8.38], [-7.53, -3.29, 9.03], [-5.58, -1.38, 8.42], [2.0, -8.32, 9.79], [-3.01, -8.54, 9.42], [3.71, -9.49, 10.32], [-5.03, -0.01, 9.98], [-3.34, -1.17, 10.46], [-8.5, -1.14, 10.53], [-0.74, -6.5, 11.84], [0.91, -5.83, 11.87], [-0.79, -8.25, 11.78], [-7.67, -1.69, 11.85], [-6.04, -1.01, 11.78], [-7.73, -3.47, 11.91], [-3.36, -1.19, 13.21], [-8.47, -1.19, 13.21], [0.0, 0.0, 13.5], [-5.11, -0.0, 13.5], [2.0, -8.32, 13.78], [-3.11, -8.32, 13.78], [1.22, -7.78, 15.15], [-0.42, -8.45, 15.15], [1.24, -6.01, 15.15], [-5.77, -3.03, 15.15], [-7.41, -3.7, 15.15], [-5.75, -1.26, 15.15], [2.0, -8.32, 16.52], [-3.11, -8.32, 16.52], [0.0, 0.0, 16.81], [-5.11, -0.0, 16.81], [-3.36, -1.19, 17.09], [-8.47, -1.19, 17.09], [-0.71, -6.48, 18.46], [0.93, -5.81, 18.46], [-0.73, -8.25, 18.46], [-7.69, -1.72, 18.46], [-6.05, -1.05, 18.46], [-7.71, -3.49, 18.46], [-3.36, -1.19, 19.83], [-8.47, -1.19, 19.83], [0.0, 0.0, 20.12], [-5.11, -0.0, 20.12], [2.0, -8.32, 20.4], [-3.11, -8.32, 20.4], [1.21, -7.78, 21.75], [-0.43, -8.45, 21.79], [1.24, -6.02, 21.75], [-5.73, -3.05, 21.8], [-7.35, -3.73, 21.81], [-5.72, -1.3, 21.81], [1.99, -8.3, 23.13], [-3.07, -8.32, 23.16], [-0.06, -0.01, 23.3], [-1.32, -9.47, 23.46], [-3.32, -1.2, 23.58], [-8.6, -1.31, 23.46], [-0.58, -6.41, 25.17], [1.03, -6.11, 24.87], [-1.0, -8.11, 25.21], [-7.87, -1.76, 24.86], [-6.25, -1.09, 24.93], [-7.61, -3.47, 24.94], [-3.58, -0.96, 26.17], [-8.71, -1.26, 26.31], [-3.16, -8.49, 26.24], [-3.82, -1.09, 38.02], [1.54, -8.22, 37.74], [-1.58, -0.29, 35.53], [-0.7, -9.01, 35.61], [-3.82, -1.09, 33.12], [1.55, -8.22, 33.12], [-1.45, -0.28, 30.67], [-0.69, -9.01, 30.77], [-3.86, -1.1, 28.3], [1.52, -8.21, 28.64], [-5.81, -9.01, 38.02], [-4.2, -6.63, 37.74], [-3.57, -8.22, 35.53], [-6.43, -7.43, 35.61], [-5.81, -9.01, 33.12], [-4.19, -6.63, 33.12], [-3.65, -8.23, 30.69], [-6.43, -7.35, 30.71], [-6.54, -9.18, 26.82], [-3.96, -6.79, 28.42], [-1.32, -7.42, 38.02], [0.29, -5.05, 37.74], [0.92, -6.63, 35.53], [-1.95, -5.84, 35.61], [-1.32, -7.42, 33.12], [0.3, -5.05, 33.12], [0.97, -6.61, 30.79], [-1.94, -5.88, 30.72], [-1.18, -7.32, 28.37], [0.47, -4.92, 28.49], [-7.06, -5.84, 38.02], [-5.44, -3.46, 37.74], [-4.81, -5.05, 35.53], [-7.68, -4.26, 35.61], [-7.05, -5.84, 33.12], [-5.44, -3.46, 33.12], [-4.72, -5.04, 30.62], [-7.68, -4.22, 30.67], [-7.06, -5.8, 28.25], [-5.5, -3.44, 28.42], [-2.57, -4.25, 38.02], [-0.96, -1.88, 37.74], [-0.33, -3.46, 35.53], [-3.2, -2.67, 35.61], [-2.57, -4.26, 33.12], [-0.95, -1.88, 33.12], [-0.4, -3.5, 30.66], [-3.21, -2.66, 30.72], [-2.63, -4.33, 27.44], [-1.11, -2.01, 28.54], [-8.3, -2.67, 38.02], [-6.69, -0.29, 37.74], [-6.06, -1.88, 35.53], [-8.93, -1.09, 35.61], [-8.3, -2.67, 33.12], [-6.68, -0.29, 33.12], [-6.06, -1.89, 30.77], [-8.9, -1.14, 30.73], [-8.37, -2.48, 28.2], [-6.56, -0.19, 28.6]], "relaxed_positions_A": [[-8.17, -4.29, 7.22], [0.22, -3.48, 6.96], [-6.26, -3.8, 6.78], [-0.58, -2.94, 8.43], [-2.16, -3.46, 8.53], [-0.39, -1.13, 8.45], [-4.04, -7.77, 8.38], [-5.65, -8.04, 9.03], [-3.71, -6.13, 8.42], [0.13, -3.56, 9.79], [-4.89, -3.78, 9.42], [1.83, -4.74, 10.32], [-3.16, -4.76, 9.98], [-1.47, -5.92, 10.46], [-6.63, -5.89, 10.53], [-2.61, -1.74, 11.84], [-0.96, -1.08, 11.87], [-2.66, -3.5, 11.78], [-5.8, -6.44, 11.85], [-4.17, -5.76, 11.78], [-5.85, -8.22, 11.91], [-1.49, -5.94, 13.21], [-6.6, -5.94, 13.21], [1.87, -4.75, 13.5], [-3.24, -4.75, 13.5], [0.13, -3.56, 13.78], [-4.98, -3.56, 13.78], [-0.66, -3.03, 15.15], [-2.3, -3.7, 15.15], [-0.64, -1.26, 15.15], [-3.89, -7.78, 15.15], [-5.53, -8.45, 15.15], [-3.87, -6.01, 15.15], [0.13, -3.56, 16.52], [-4.98, -3.56, 16.52], [1.87, -4.75, 16.81], [-3.24, -4.75, 16.81], [-1.49, -5.94, 17.09], [-6.6, -5.94, 17.09], [-2.58, -1.72, 18.46], [-0.94, -1.05, 18.46], [-2.6, -3.49, 18.46], [-5.82, -6.48, 18.46], [-4.18, -5.81, 18.46], [-5.84, -8.25, 18.46], [-1.49, -5.94, 19.83], [-6.6, -5.94, 19.83], [1.87, -4.75, 20.12], [-3.24, -4.75, 20.12], [0.13, -3.56, 20.4], [-4.98, -3.56, 20.4], [-0.66, -3.06, 21.77], [-2.3, -3.72, 21.8], [-0.71, -1.28, 21.72], [-3.89, -7.77, 21.76], [-5.53, -8.42, 21.73], [-3.85, -6.0, 21.8], [0.14, -3.59, 23.13], [-5.02, -3.51, 23.27], [1.9, -4.83, 23.41], [-3.25, -4.7, 23.49], [-1.5, -5.72, 23.92], [-6.56, -6.04, 23.69], [-2.6, -1.6, 25.0], [-1.05, -0.76, 25.11], [-2.67, -3.37, 25.23], [-5.7, -6.68, 24.95], [-4.25, -5.76, 25.1], [-5.44, -8.42, 24.8], [-0.93, -5.67, 26.74], [-6.66, -6.88, 26.4], [-5.48, -3.29, 25.83], [-6.3, -9.05, 7.22], [2.09, -8.24, 6.96], [-4.39, -8.55, 6.78], [1.29, -7.69, 8.43], [-0.28, -8.21, 8.53], [1.48, -5.88, 8.45], [-5.92, -3.01, 8.38], [-7.53, -3.29, 9.03], [-5.58, -1.38, 8.42], [2.0, -8.32, 9.79], [-3.01, -8.54, 9.42], [3.71, -9.49, 10.32], [-5.03, -0.01, 9.98], [-3.34, -1.17, 10.46], [-8.5, -1.14, 10.53], [-0.74, -6.5, 11.84], [0.91, -5.83, 11.87], [-0.79, -8.25, 11.78], [-7.67, -1.69, 11.85], [-6.04, -1.01, 11.78], [-7.73, -3.47, 11.91], [-3.36, -1.19, 13.21], [-8.47, -1.19, 13.21], [0.0, 0.0, 13.5], [-5.11, 0.0, 13.5], [2.0, -8.32, 13.78], [-3.11, -8.32, 13.78], [1.22, -7.78, 15.15], [-0.42, -8.45, 15.15], [1.24, -6.01, 15.15], [-5.77, -3.03, 15.15], [-7.41, -3.7, 15.15], [-5.75, -1.26, 15.15], [2.0, -8.32, 16.52], [-3.11, -8.32, 16.52], [0.0, 0.0, 16.81], [-5.11, 0.0, 16.81], [-3.36, -1.19, 17.09], [-8.47, -1.19, 17.09], [-0.71, -6.48, 18.46], [0.93, -5.81, 18.46], [-0.73, -8.25, 18.46], [-7.69, -1.72, 18.46], [-6.05, -1.05, 18.46], [-7.71, -3.49, 18.46], [-3.36, -1.19, 19.83], [-8.47, -1.19, 19.83], [0.0, 0.0, 20.12], [-5.11, 0.0, 20.12], [2.0, -8.32, 20.4], [-3.11, -8.32, 20.4], [1.19, -7.78, 21.74], [-0.45, -8.45, 21.78], [1.22, -6.01, 21.73], [-5.75, -3.03, 21.79], [-7.37, -3.72, 21.77], [-5.74, -1.28, 21.78], [1.97, -8.29, 23.12], [-3.09, -8.31, 23.13], [-0.07, 0.0, 23.31], [-1.34, -9.48, 23.48], [-3.33, -1.2, 23.55], [-8.63, -1.31, 23.38], [-0.59, -6.4, 25.13], [1.02, -6.14, 24.79], [-1.03, -8.09, 25.18], [-7.92, -1.77, 24.79], [-6.32, -1.04, 24.92], [-7.59, -3.48, 24.89], [-3.66, -0.98, 26.12], [-8.73, -1.29, 26.28], [-3.15, -8.55, 26.32], [-3.79, -1.11, 37.87], [1.57, -8.24, 37.6], [-1.55, -0.32, 35.38], [-0.67, -9.03, 35.47], [-3.79, -1.11, 32.97], [1.57, -8.24, 32.97], [-1.41, -0.3, 30.57], [-0.65, -9.02, 30.7], [-3.78, -1.07, 28.26], [1.54, -8.2, 28.62], [-5.78, -9.03, 37.87], [-4.17, -6.66, 37.6], [-3.54, -8.24, 35.38], [-6.4, -7.45, 35.47], [-5.78, -9.03, 32.97], [-4.16, -6.66, 32.97], [-3.64, -8.26, 30.55], [-6.38, -7.37, 30.64], [-6.54, -9.2, 26.8], [-3.85, -6.75, 28.36], [-1.29, -7.45, 37.87], [0.32, -5.07, 37.6], [0.95, -6.65, 35.38], [-1.92, -5.86, 35.47], [-1.29, -7.45, 32.97], [0.33, -5.07, 32.97], [1.0, -6.61, 30.7], [-1.92, -5.88, 30.64], [-1.13, -7.29, 28.33], [0.58, -4.92, 28.44], [-7.03, -5.86, 37.87], [-5.42, -3.49, 37.6], [-4.79, -5.07, 35.38], [-7.65, -4.28, 35.47], [-7.03, -5.86, 32.97], [-5.41, -3.49, 32.97], [-4.67, -5.06, 30.53], [-7.64, -4.23, 30.61], [-7.01, -5.83, 28.23], [-5.44, -3.44, 28.4], [-2.54, -4.28, 37.87], [-0.93, -1.9, 37.6], [-0.3, -3.48, 35.38], [-3.17, -2.69, 35.47], [-2.54, -4.28, 32.97], [-0.92, -1.9, 32.97], [-0.37, -3.52, 30.55], [-3.17, -2.7, 30.63], [-2.56, -4.3, 27.42], [-1.05, -2.0, 28.48], [-8.28, -2.69, 37.87], [-6.66, -0.32, 37.6], [-6.04, -1.9, 35.38], [-8.9, -1.11, 35.47], [-8.27, -2.69, 32.97], [-6.66, -0.32, 32.97], [-6.02, -1.92, 30.69], [-8.86, -1.16, 30.65], [-8.32, -2.47, 28.16], [-6.45, -0.24, 28.59]], "largest_force_eV_per_A": 0.064}, "notes_on_the_results": {"warnings": ["The slab of InVO₄ carries a field, by which its levels are put 0.38 eV lower at the interface than in its middle. The values are less sure for that.", "InVO₄'s bare levels, and so the dipole, are those of its partly filled plane, and may be far from a real surface's. So may the line-up, where the crystals hardly bond.", "The joined cell has rearranged, moving an atom of In in InVO₄ by 2.8 Å and an atom of Ho in HoRh by 1.6 Å, and another search could end elsewhere.", "The crystals have begun to react or mix, and the values include that. These atoms have lost at least half of their shortest bonds to their own crystal, and are bonded to the other: 1 Ho of HoRh (from Rh to O).", "Alone, the slab of InVO₄ has rearranged, moving an atom of In by 2.9 Å. Its bare levels are that slab's, and the work is measured against it."]}, "run_times": ["structure search with the learned potential PET-MAD and D3 (204 atoms): 782 s on 16 vCPUs (AMD EPYC).", "r²SCAN+rVV10 potentials and edges of a bulk crystal in our DFT code (12 atoms): 9 s on 16 vCPUs (AMD EPYC).", "HSE06 band edges of a bulk crystal in our DFT code (12 atoms): 11 s on 16 vCPUs (Intel Xeon).", "r²SCAN+rVV10 relaxation of a slab in our DFT code, 3 runs (60 to 204 atoms): 45 to 779 s each on 16 vCPUs (Intel Xeon).", "r²SCAN+rVV10 single point of a slab in our DFT code (204 atoms): 635 s on 60 vCPUs (Intel Xeon).", "r²SCAN+rVV10 single point of a slab in our DFT code, 2 runs (60 to 144 atoms): 33 to 176 s each on 16 vCPUs (AMD EPYC, Intel Xeon)."]}